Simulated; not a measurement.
{"property": "structure and energy of a dislocation's core", "host": "BN", "host_structure": "zinc-blende", "dislocation": "90° Shockley partial", "burgers_vector": "1/6⟨112⟩, 1.47 Å long", "line": "⟨110⟩", "glide_plane": "{111}", "form": "N core: glide set, unreconstructed; B core: another bonding, which relaxed from the start 'glide set, unreconstructed', split or spread over 4 Å", "series": "The 90° Shockley partial by host and by form, and the dislocations of c-BN.", "cell": "A periodic cell of 288 atoms, 5.1 Å long along the line, has two straight dislocations of opposite sign, joined by a ribbon of intrinsic stacking fault. Each lies 12 Å from the nearest other, and the cell was strained to cancel its mean stress, except along the line. The two cores are chemically unlike, and can carry opposite charges, which shifts each one's electrostatic potential.", "method": "Plane-wave PAW DFT, at 0 K, with no vibrations or spin–orbit coupling. Every run has a cutoff of 330 eV (the middle of its fade, and below the program's default for many elements) and Gaussian smearing of 0.01 eV. r²SCAN relaxed the structures, at its own lattice. The values in HSE06 and a dielectric-dependent r²SCAN hybrid (22.4% exact exchange, which is 1/ε∞ in r²SCAN) are single points on those. Each supercell's energy follows the DFT code's search for lower electronic states, magnetic ones included. Forces are under 0.005 eV/Å on a 1×1×2 k-mesh that is shifted by a quarter step. The final energies and bands are on Γ-centred meshes, of 1×1×6 in r²SCAN, and 1×1×4 in HSE06 and the dielectric-dependent r²SCAN hybrid.", "search": "Classical potentials, fitted to other crystals of this sort or to this one, relaxed 708 starts from elasticity, some after heating. DFT relaxed 3 of their low or well-known forms. The learned potential PET-MAD then relaxed 320 random leaps from the lowest, and DFT relaxed 2 of its other forms. Only neutral, stoichiometric cells of this period were tried.", "definition": "Energies are for each Å of one dislocation, as the mean of the two. The excess is over the same atoms in the perfect crystal, and depends on this cell. The core's energy is that less the array's anisotropic elastic energy and the fault's, such that a lone dipole of width d along x has 2 E_core + 2 K ln(d/b) + γd. So it depends on the choice of b as the core's radius. The excess volume is the cell's over the crystal's for the same atoms, at the crystal's length along the line. Forms are compared by the core's energy, with r²SCAN's elastic and fault energies in every method.", "known_errors": "This kind of calculation missed its check against measurements. Only 4 of 11 HSE06 level depths were within a factor of 1.5 (median error 61%), and those of partials in CdTe, ZnSe and GaN, which charge each other in these cells, were 680–850% too deep. r²SCAN matched 9 of 11 imaged forms, no better than guessing, missing AlN's edge and GaN's mixed core. Two spacings in CdTe were 1% and 11% too wide. Energies and bond lengths are unchecked. For the lowest forms of 12 partials and Lomer dislocations, a cell with 1.8 times the atoms changed the core's energy by 0.005 eV/Å (2%) on average, and the array's HSE06 gap by 0.05 eV (5%). Split and metallic cores can change several times as much. In 19 random cases, twice as many leaps from another seed found a lower form twice, by up to 0.015 eV/Å (4%), and once missed the first search's, by 0.07 eV/Å (12%). In 58 tests of r²SCAN, PBEsol and RPBE on small cells, these settings gave forces within 0.5% of those at 600 eV with the default cores.", "doubts": ["Some of these results are doubtful; see the notes after them."], "excess_energy_eV_per_ang": {"r²SCAN": 2.147, "HSE06": 2.244, "dielectric-dependent r²SCAN hybrid": 2.283}, "in_r²SCAN": {"core_energy_eV_per_ang": 1.037, "elastic_energy_eV_per_ang": 1.023, "prefactor_K_eV_per_ang": 0.493, "fault_energy_mJ_per_m2": 207, "excess_volume_ang3_per_ang": 1.4, "crystal": {"lattice_ang": {"a": 3.61}, "stiffness_GPa": {"C11": 824, "C12": 175, "C44": 468}}}, "forms": {"energy_over_r²SCAN's_lowest_form_eV_per_ang": {"N core: glide set, unreconstructed; B core: another bonding, which relaxed from the start 'glide set, unreconstructed', split or spread over 4 Å": {"r²SCAN": 0.0, "HSE06": 0.0, "dielectric-dependent r²SCAN hybrid": 0.0}, "another bonding, which relaxed from the start 'glide set, with the double-period reconstruction', split or spread over 4 Å": {"r²SCAN": 0.014, "HSE06": 0.004, "dielectric-dependent r²SCAN hybrid": -0.004}}, "agreement": "No method puts another form more than 0.005 eV/Å below r²SCAN's lowest.", "starts_that_gave_no_form_of_their_own": {"glide set, with the single-period reconstruction": "It became like the form: N core: glide set, unreconstructed; B core: another bonding, which relaxed from the start 'glide set, unreconstructed', split or spread over 4 Å."}}, "Kohn_Sham_levels": {"about": "In eV above the perfect crystal's valence edge, as the potential at the atoms farthest from the cores places it, and at the mesh's k-points. Each lowest_empty_level includes any fall that r²SCAN finds on a mesh with 3×3 points across the line, which catches valleys away from Γ. They include the shifts from the array's strain and its fault. Where has_gap is false, bands overlap or are partly filled. bands has up to four filled and four empty ones that reach into the gap (in a magnetic cell each is one spin's), each as its lowest and highest level, its filling, and at its end nearest mid-gap its shares within 2.3 bonds of the N core and the B core (where an even spread gives 0.12).", "r²SCAN": {"crystal's_gap": 5.0, "highest_filled_level": 1.83, "lowest_empty_level": 2.4, "has_gap": true, "sum_of_the_moments'_sizes_muB": 0.7}, "HSE06": {"crystal's_gap": 5.79, "highest_filled_level": 1.91, "lowest_empty_level": 3.31, "has_gap": true, "sum_of_the_moments'_sizes_muB": 1.06, "bands": [[0.66, 0.78, 1.0, 0.89, 0.0], [0.66, 0.78, 1.0, 0.89, 0.0], [1.13, 1.91, 1.0, 0.94, 0.0], [1.13, 1.91, 1.0, 0.94, 0.0], [3.33, 3.83, 0.0, 0.95, 0.0], [3.34, 3.83, 0.0, 0.95, 0.0], [4.52, 4.9, 0.0, 0.0, 0.88], [4.52, 4.9, 0.0, 0.0, 0.88]]}, "dielectric-dependent r²SCAN hybrid": {"crystal's_gap": 6.68, "highest_filled_level": 1.87, "lowest_empty_level": 4.13, "has_gap": true, "sum_of_the_moments'_sizes_muB": 1.22}}, "structure_in_r²SCAN": {"about": "z is along the line, and y normal to {111}. The atoms nearest to a core are given as element, x, y and z in Å from its middle, and Löwdin charge in e (less the cell's mean). Atoms count as bonded within 1.2 times the crystal's bond, and like ones that share no unlike neighbour within 1.22 times their covalent radii's sum and 1.4 bonds (1.5 if both lack a neighbour). A core is named after the element of most of its oddly bonded atoms.", "cell_ang": [[12.57, -12.57, 0.04], [14.06, 12.57, 0.05], [0.0, 0.0, 5.11]], "N core": {"period_ang": 2.55, "in_5.11_ang_of_line": {"rings_of_3_4_5_or_7_atoms": {}, "atoms_without_their_four_usual_neighbours": {"N bonded to 3 B": 4}}, "shortest_and_longest_bonds_ang": {"B–N": [1.48, 1.69]}, "least_and_greatest_bond_angle_deg": [100, 120], "least_and_greatest_Voronoi_volume_percent_over_the_crystal's": [-5.6, 11.0], "atoms": ["N -0.96 -0.11 1.25 -0.38", "N -0.96 -0.11 3.81 -0.38", "N 1.08 -0.12 2.54 -0.36", "N 1.08 -0.12 5.09 -0.36", "B -1.41 0.49 5.08 0.39", "B -1.41 0.49 2.53 0.39", "B 1.52 0.49 3.81 0.39", "B 1.52 0.49 1.26 0.39", "B -1.00 -1.59 1.26 0.38", "B -1.00 -1.59 3.81 0.38", "B 1.10 -1.61 2.54 0.38", "B 1.10 -1.61 5.09 0.38", "N -0.33 -2.15 2.53 -0.37", "N -0.33 -2.15 5.09 -0.37", "N -1.17 2.08 5.08 -0.38", "N -1.17 2.08 2.53 -0.38", "N 1.26 2.08 3.81 -0.38", "N 1.26 2.08 1.26 -0.38", "B 0.45 2.55 2.53 0.40", "B 0.45 2.55 5.09 0.40", "N 1.83 -2.14 1.26 -0.37", "N 1.83 -2.14 3.82 -0.37"]}, "B core": {"period_ang": 5.11, "in_5.11_ang_of_line": {"rings_of_3_4_5_or_7_atoms": {"5": 1, "7": 5}, "atoms_without_their_four_usual_neighbours": {"B bonded to 1 B and 3 N": 2, "B bonded to 3 N": 3, "N bonded to 3 B": 1}}, "shortest_and_longest_bonds_ang": {"B–N": [1.44, 1.87], "B–B": [1.77, 1.77]}, "least_and_greatest_bond_angle_deg": [86, 129], "least_and_greatest_Voronoi_volume_percent_over_the_crystal's": [-6.7, 13.0], "atoms": ["B 0.65 0.40 4.12 0.14", "B -0.96 0.40 4.84 0.15", "B 1.00 0.39 1.41 0.47", "N 1.14 -0.26 2.69 -0.38", "B -1.33 0.41 2.45 0.48", "N 1.43 -0.25 0.15 -0.36", "N -1.45 -0.24 1.17 -0.38", "N -1.74 -0.24 3.71 -0.37", "N 0.89 1.86 1.34 -0.38", "B 1.04 -1.83 2.62 0.38", "N 0.91 1.90 3.90 -0.37", "B 1.12 -1.82 0.06 0.39", "N -1.23 1.88 2.54 -0.38", "B -1.33 -1.82 1.25 0.37", "N -1.23 1.92 5.07 -0.37", "B -1.39 -1.83 3.80 0.39", "N -0.53 -2.28 5.10 -0.39", "N -0.55 -2.31 2.56 -0.39", "B 0.21 2.40 2.61 0.38", "B 0.20 2.44 0.03 0.39", "B 2.93 0.24 0.08 0.37", "B 2.95 0.28 2.64 0.41"]}}, "notes_on_the_results": {"doubts": ["A core is split or spread over 4 Å, so its parts lie nearer to the other dislocation than its middle does, and its energy depends on this cell more than a compact one's."]}, "run_times": ["r²SCAN relaxations of a clean dipole's atoms and cell, in the DFT code, 4 runs (288 atoms): 853 to 1,067 s each on 8 vCPUs (AMD EPYC).", "r²SCAN band edges of a clean dipole, in the DFT code, 2 runs (288 atoms): 40 to 76 s each on 16 vCPUs (AMD EPYC).", "r²SCAN band edges of a clean dipole, in the DFT code (288 atoms): 28 s on one H200.", "r²SCAN single point of a clean dipole, with a search for lower electronic states, in the DFT code (288 atoms): 550 s on 8 vCPUs (AMD EPYC).", "HSE06 single point of a clean dipole, with a search for lower electronic states, in the DFT code (288 atoms): 22 s on one H200.", "dielectric-dependent r²SCAN hybrid single point of a clean dipole, with a search for lower electronic states, in the DFT code (288 atoms): 41 s on one H200.", "r²SCAN relaxations of the stacking fault alone, in the DFT code (12 atoms): 14 s on 8 vCPUs (AMD EPYC).", "a search for other forms of the cores, with the learned potential PET-MAD, 2 runs (288 atoms): 868 to 1,046 s each on 16 vCPUs (AMD EPYC).", "r²SCAN single point of the perfect supercell, with a search for lower electronic states, in the DFT code (288 atoms): 103 s on 8 vCPUs (AMD EPYC).", "HSE06 single point of the perfect supercell, with a search for lower electronic states, in the DFT code (288 atoms): 18 s on one H200.", "dielectric-dependent r²SCAN hybrid single point of the perfect supercell, with a search for lower electronic states, in the DFT code (288 atoms): 24 s on one H200."]}